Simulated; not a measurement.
{"material": "Fm-3m VN(100) on R-3m LiCoO₂(10-14)", "family": "metals on semiconductors and insulators", "design": {"substrate": "LiCoO2", "film": "VN", "fit": 1}, "method": "One abrupt interface between two stoichiometric slabs in vacuum, at 0 K, with the film strained to the substrate. Indices are on the axes of each space group's standard setting. Each crystal was relaxed beforehand in r²SCAN+rVV10 in VASP. The learned potential PET-MAD ranked its faces and endings, and with D3 chose the arrangement, and but for magnetic metals and some other magnets set the film's thinning and inner displacements and each slab's far face, which DFT holds as they are. r²SCAN+rVV10 in our DFT code (PAW, 480 eV, dipole correction) relaxed up to 6 Å on each side of the interface, and the same atoms of each slab alone, for up to three pairs of endings. The values are those of the pair with the highest work of separation less the cost of its two cuts, which is the potential's less what the bare slabs gain in DFT. Band edges are those of the unstrained bulk crystals in HSE06, plus any spin–orbit shift from r²SCAN in VASP, lined up by the atoms' potentials in each slab's middle, and followed to the interface along any field there.", "check_against_measurements": {"summary": "The barriers were compared with published measurements on 249 pairs, whatever face was measured and with a pair's two barriers related by its measured gap, and were 0.45 eV off for electrons and 0.53 for holes (root mean square), with the largest misses on wide gaps. Their differences between two substrates under one metal beat predicting none, though for electrons only narrowly without the gaps of over 5 eV, but those between two metals on one substrate didn't: they were 0.44 eV off against 0.38, though 70% of those measured at 0.2 eV or more had the right sign. The works were compared with those of 62 pairs, mostly from liquid drops on ceramics or glass and then raised by 28% (the median by which the solid metals' calculated surface energies exceed their liquids' measured surface tensions), and were 0.76 J/m² too high on average, most of all on nitrides, SiC and diamond, and their differences were worse than predicting none (1.04 against 0.54 J/m²). The dipole is unchecked. Where two metals' barriers were calculated to differ by 0.65 eV or more, the measured difference was typically a third of that, so a ranking of metals is the calculation's, and may not hold in real contacts. The 25 electron barriers that were calculated at 0.6 eV or less, with 1.5 eV or more for holes, were 0.5 eV too low on average. About a fifth of the library was added after this comparison: most of its magnets, ordered alloys and semimetals, every crystal of over 24 atoms, and those with Pr, Nd or a noble gas. Eleven electron barriers with those metals, seven of them Cr's, were then 0.77 eV off, or 0.43 without Cr on BN, which was 2.2 eV too low. Three more were stopped unfinished.", "properties": {"electron barrier": {"bar": "missed, with an error in a change of substrate of 0.63 eV, against a bar of 0.40 and 1.31 for predicting no change", "least_change_taken_as_resolved": "0.65 eV"}, "hole barrier": {"bar": "missed, with an error in a change of substrate of 0.80 eV, against a bar of 0.40 and 1.71 for predicting no change", "least_change_taken_as_resolved": "0.8 eV"}}, "failed": {"a barrier's change between two metals on one substrate": "an error of 0.44 eV, against a bar of 0.40 and 0.38 for predicting no change", "work of separation": "an error in a change of 1.04 J/m², against a bar of 0.45 and 0.54 for predicting no change"}}, "known_limit": "Against measurements of liquid metals on crystals with a gap, this method's works of separation did worse than predicting no change. They are those of ideal, clean faces, and can be many times the measured ones, above all on diamond, SiC and nitrides. Our DFT code often warns that a k-mesh, which is shifted off Γ, lacks the crystal's symmetry. For 107 bulk crystals with that warning, the HSE06 gaps were within 0.1 eV of VASP's. Its effect on the slabs is untested.", "warnings": ["LiCoO₂ is taken to have no magnetic order, and so has no spin here, whether or not r²SCAN would give it a moment.", "VN is taken to have no magnetic order, and so has no spin here, whether or not r²SCAN would give it a moment.", "Nothing tests how far the two crystals would react in time, or whether this interface could be grown. Other faces, endings or oxygen contents can give very different values."], "substrate": {"formula": "LiCoO2", "space_group": "R-3m", "lattice_lengths_A": [2.803, 2.803, 13.86], "face": "(10-14)", "cells_in_the_ending": 1, "outer_planes_before_relaxing": "LiCoO₂, LiCoO₂ at 2.1 Å", "on_the_relaxed_bare_face": "each element's outermost atom lies at a depth of 0.0 Å for O, 0.0 Å for Li and 0.1 Å for Co", "hse06_gap_eV": 4.25, "r2scan_rvv10_gap_without_spin_orbit_coupling_eV": 1.92, "spin_orbit_coupling_included": false, "bare_ionisation_energy_eV": 6.39, "bare_electron_affinity_eV": 2.13}, "film": {"formula": "VN", "space_group": "Fm-3m", "lattice_lengths_A": [4.099, 4.099, 4.099], "face": "(100)", "cells_in_the_ending": 1, "outer_planes_before_relaxing": "VN, VN at 2.0 Å", "on_the_relaxed_bare_face": "each element's outermost atom lies at a depth of 0.0 Å for N and 0.3 Å for V", "note": "The lattice lengths are the unstrained crystal's, and the bare levels the strained film's.", "bare_work_function_eV": 3.8}, "fit": "2 cells of VN(100) on 1 of LiCoO₂(10-14), with [011] along [1-210], in 15.8 Å² and 60 atoms; the film is strained by −2.7% and −3.3% in the plane and +2.0% along its normal", "values": {"electron_barrier_eV": 1.21, "hole_barrier_eV": 3.05, "work_of_separation_J_per_m2": 2.61, "shortest_distance_across_A": 1.94, "interface_dipole_eV": 0.46}, "standard_errors": {}, "definitions": {"electron_barrier_eV": "The substrate's conduction edge less the Fermi level.", "hole_barrier_eV": "The Fermi level less the substrate's valence edge.", "work_of_separation_J_per_m2": "The energy to part the interface into two relaxed slabs, with the film still strained.", "shortest_distance_across_A": "The shortest distance between an atom of the substrate and one of the film.", "interface_dipole_eV": "How far joining raises the film's levels against the substrate's, from where a common vacuum level puts them."}, "search": ["the learned potential PET-MAD, with D3's dispersion, relaxed 32 placings, and has a work of separation of 2.90 J/m² for this one", "LiCoO₂ ends, before relaxing and in one cell of its face, in LiCoO₂, LiCoO₂ at 2.1 Å", "VN ends, before relaxing and in one cell of its face, in VN, VN at 2.0 Å"], "other_endings": [], "bonding": "shortest distance across 1.94 Å (N–Co, the film's atom first); contacts within 1.17 times their covalent radii and 0.7 Å of both atoms' shortest: N–Co 6.3 per nm² at 1.94 Å, N–Li 6.3 per nm² at 2.10 Å, V–O 12.6 per nm² at 2.11–2.29 Å", "structure": {"cell_A": [[2.803, 0.0, 0.0], [0.0, 5.641, 0.0], [0.0, 0.0, 43.2]], "symbols": "O Li Co O O Li Co O O Li Co O O Li Co O O Li Co O O Li Co O O Li Co O O Li Co O O Li Co O V N V N V N V N V N V N V N V N V N V N V N V N", "substrate_atoms": 36, "positions_from_the_learned_potential_A": [[1.4, 1.71, 7.33], [0.0, 0.21, 7.33], [0.0, 2.95, 7.44], [1.4, 4.27, 7.45], [0.0, 3.08, 9.26], [1.4, 1.5, 9.34], [1.4, 4.37, 9.37], [0.0, 0.01, 9.46], [1.4, 4.44, 11.3], [0.0, 2.92, 11.37], [0.0, 0.1, 11.37], [1.4, 1.4, 11.45], [0.0, 0.2, 13.28], [1.4, 4.32, 13.36], [1.4, 1.5, 13.36], [2.8, 2.8, 13.44], [1.4, 1.59, 15.27], [0.0, 0.07, 15.35], [0.0, 2.89, 15.35], [1.4, 4.19, 15.43], [0.0, 2.98, 17.26], [1.4, 1.46, 17.34], [1.4, 4.28, 17.34], [2.8, 5.58, 17.41], [1.4, 4.37, 19.25], [2.8, 2.84, 19.31], [0.0, 0.03, 19.33], [1.4, 1.33, 19.43], [0.0, 0.11, 21.24], [1.4, 4.21, 21.28], [1.4, 1.41, 21.32], [0.0, 2.7, 21.4], [1.4, 1.51, 23.29], [0.0, 5.57, 23.17], [0.0, 2.82, 23.3], [1.4, 4.12, 23.37], [2.8, 0.27, 35.59], [1.4, 4.5, 35.87], [1.4, 1.68, 33.79], [2.8, 0.27, 33.62], [2.8, 0.27, 31.57], [1.4, 1.68, 31.57], [1.4, 1.45, 29.61], [2.8, 0.06, 29.46], [2.8, 0.07, 27.29], [1.4, 1.5, 27.45], [1.4, 1.3, 25.45], [0.0, 5.62, 25.25], [2.8, 3.09, 35.59], [1.4, 1.68, 35.87], [1.4, 4.5, 33.79], [2.8, 3.09, 33.62], [2.8, 3.09, 31.57], [1.4, 4.5, 31.57], [1.4, 4.26, 29.62], [2.8, 2.88, 29.45], [2.8, 2.95, 27.3], [1.4, 4.32, 27.49], [1.4, 4.26, 25.41], [0.0, 2.78, 25.29]], "relaxed_positions_A": [[1.4, 1.71, 7.33], [0.0, 0.21, 7.33], [0.0, 2.95, 7.44], [1.4, 4.27, 7.45], [0.0, 3.08, 9.26], [1.4, 1.5, 9.34], [1.4, 4.37, 9.37], [0.0, 0.01, 9.46], [1.4, 4.44, 11.3], [0.0, 2.92, 11.37], [0.0, 0.1, 11.37], [1.4, 1.4, 11.45], [0.0, 0.2, 13.28], [1.4, 4.32, 13.36], [1.4, 1.5, 13.36], [2.8, 2.8, 13.44], [1.4, 1.59, 15.27], [0.0, 0.07, 15.35], [0.0, 2.89, 15.35], [1.4, 4.19, 15.43], [0.0, 2.98, 17.26], [1.4, 1.46, 17.34], [1.4, 4.28, 17.34], [2.8, 5.58, 17.41], [1.4, 4.38, 19.24], [2.8, 2.85, 19.33], [0.0, 0.03, 19.32], [1.4, 1.33, 19.41], [0.0, 0.12, 21.23], [1.4, 4.22, 21.31], [1.4, 1.42, 21.31], [0.0, 2.72, 21.38], [1.4, 1.52, 23.25], [0.0, 5.58, 23.22], [0.0, 2.83, 23.31], [1.4, 4.12, 23.39], [2.81, -0.04, 35.74], [1.41, 4.19, 36.02], [1.4, 1.36, 33.94], [2.8, -0.05, 33.77], [2.8, -0.04, 31.72], [1.4, 1.37, 31.72], [1.4, 1.38, 29.76], [2.8, -0.03, 29.59], [2.8, -0.07, 27.34], [1.4, 1.36, 27.56], [1.4, 1.35, 25.54], [0.0, 5.63, 25.31], [2.81, 2.78, 35.74], [1.41, 1.37, 36.02], [1.4, 4.18, 33.94], [2.8, 2.77, 33.77], [2.8, 2.78, 31.72], [1.4, 4.19, 31.72], [1.4, 4.2, 29.76], [2.8, 2.78, 29.55], [2.8, 2.8, 27.36], [1.4, 4.2, 27.58], [1.4, 4.26, 25.49], [0.0, 2.78, 25.25]], "largest_force_eV_per_A": 0.069}, "run_times": ["structure search with the learned potential PET-MAD and D3 (60 atoms): 81 s on 16 vCPUs (Intel Xeon).", "r²SCAN+rVV10 potentials and edges of a bulk crystal in our DFT code (4 atoms): 6 s on 16 vCPUs (AMD EPYC).", "HSE06 band edges of a bulk crystal in our DFT code (4 atoms): 6 s on 16 vCPUs (AMD EPYC).", "r²SCAN+rVV10 relaxation of a slab in our DFT code, 3 runs (24 to 60 atoms): 25 to 220 s each on 16 vCPUs (AMD EPYC, Intel Xeon).", "r²SCAN+rVV10 single point of a slab in our DFT code, 3 runs (24 to 60 atoms): 21 to 82 s each on 16 vCPUs (AMD EPYC, Intel Xeon)."]}